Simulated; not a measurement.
{"title": "Ordered monolayers of R–PO(OH)₂ (R = 11-hydroxyundecyl) on bare α-Al₂O₃(0001)", "method": "Plane-wave PAW DFT in VASP 6.6.1, at 0 K with no vibrations. rev-vdW-DF2 relaxed the structures, and r²SCAN+rVV10, optB88-vdW and BEEF-vdW are single points on those. The three vdW-DFs use VASP's recommended PAW datasets at 500 eV, and r²SCAN+rVV10 harder ones at 600 eV. The single points have real-space projectors, a dipole correction and on a metal a finer mesh of k-points than the relaxations. Smearing is Gaussian, of 0.15 eV on a metal and otherwise 0.03, and energies are extrapolated to none. At each density, rigid molecules with extended chains were packed from random starts, the learned potential PET-MAD-S with D3 relaxed and varied the best of those, and DFT relaxed the lowest few. The free molecule is the lowest of up to four conformers, with its chain extended. A second search on the potential began from the lowest arrangements of the heads and their protons that it had found with ethyl tails.", "known_errors": "This kind of calculation missed our marks against measured monolayers, each of which was compared at its measured density, or else at the one with the lowest energy per molecule. For 33 layers the change of work function was off by 0.5 to 0.6 eV (69 to 87%, by the functional), mostly too negative, which is about as poor as guessing one value. Only 8 of those were measured from a clean face, and there rev-vdW-DF2 was off by 0.4 eV (56%). The tilts of 22 were off by 23° (109%), mostly too large. The thicknesses of 13 were off by 18%, and the densities of 18 by 19%, both mostly too small. The energies are unchecked. A second, harder search of 55 random layers found a packing over 0.1 eV lower for 3 of them, by up to 0.3 eV (16%). It moved their changes of work function, which depend strongly on the packing, by about 0.14 eV (12%) on average, and by up to 1.6 eV. Finer k-points moved 16 layers' energies by at most 0.02 eV (0.3% on average). The layer is a perfect crystal with at most three molecules in its cell, on a flat face. So small a cell can space the heads unevenly, which overstates a layer's crowding. A real layer has disordered chains, domains and pinholes, and may rebuild the face, as thiolates do on Cu, Ag and Au by binding adatoms. The search started from the stated form of the head, with acidic protons free to move, so another form may be lower. No barrier to forming the layer, or to its falling apart, was calculated. The energies leave out the entropy that a gas loses on binding, and any solvent, so they don't by themselves say which density forms. ", "face": {"name": "bare α-Al₂O₃(0001)", "made": "The slab was cut from the bulk crystal, with 4 Al–O₃–Al layers, of which the lowest is held. Its back is bare and relaxed. It keeps the lattice constants of r²SCAN+rVV10, and was relaxed again in each layer's own cell."}, "molecule": {"formula": "C₁₁H₂₅O₄P", "smiles": "OP(=O)(O)CCCCCCCCCCCO", "R": "11-hydroxyundecyl"}, "equation": "R–PO(OH)₂ → RPO₃H* + H*", "notation": "* marks what is on the face, and a negative energy is downhill from the clean face and the gas. The H* is on one of the face's anions. A tilt is from the face's normal, and the thickness runs from the clean face's highest atom to each molecule's highest, both other than H, and is averaged over the cell's molecules. The change of work function is that of the vacuum level over the face, against that under the slab. It leaves out band bending.", "layers": [{"molecules_per_nm²": 5.11, "area_per_molecule_Å²": 19.6, "molecules_in_the_cell": 1, "k_points": "4×4", "energy_of_the_equation_per_molecule_eV": {"rev-vdW-DF2": -4.27, "r²SCAN+rVV10": -4.64, "optB88-vdW": -4.87, "BEEF-vdW": -3.41}, "energy_per_area_in_rev-vdW-DF2_eV_per_nm²": -21.8, "change_of_work_function_eV": {"rev-vdW-DF2": -0.89, "r²SCAN+rVV10": -0.77, "optB88-vdW": -0.87, "BEEF-vdW": -0.72}, "tilt_of_each_tail_degrees": [32], "thickness_Å": 15.7, "gauche_bonds_within_the_cell's_tails": 0, "each_molecule's_bonds_to_the_face_Å": ["O–Al 1.81, O–Al 1.83, O–Al 1.87"], "packings_relaxed_with_the_potential": 240, "DFT's_other_packings_above_it_eV_per_molecule": [0.0, 0.06], "notes_on_the_results": {"doubts": ["Protons moved as it relaxed. In each cell the molecules have given 2 to the face, where by the equation they give 1. The values are of the relaxed structure.", "One of the face's Al has moved by 1.9 Å under the layer, and the values include that change of the face."]}}, {"molecules_per_nm²": 3.41, "area_per_molecule_Å²": 29.3, "molecules_in_the_cell": 2, "k_points": "2×4", "energy_of_the_equation_per_molecule_eV": {"rev-vdW-DF2": -4.44, "r²SCAN+rVV10": -4.65, "optB88-vdW": -4.99, "BEEF-vdW": -4.06}, "energy_per_area_in_rev-vdW-DF2_eV_per_nm²": -15.1, "change_of_work_function_eV": {"rev-vdW-DF2": 0.33, "r²SCAN+rVV10": 0.44, "optB88-vdW": 0.34, "BEEF-vdW": 0.44}, "tilt_of_each_tail_degrees": [53, 54], "thickness_Å": 12.6, "gauche_bonds_within_the_cell's_tails": 0, "each_molecule's_bonds_to_the_face_Å": ["O–Al 1.74", "O–Al 1.78, O–Al 1.82, O–Al 1.83"], "packings_relaxed_with_the_potential": 480, "DFT's_other_packings_above_it_eV_per_molecule": [0.03, 0.09, 0.12, 0.33], "notes_on_the_results": {"doubts": ["Protons moved as it relaxed. In each cell the molecules have given 3 to the face, where by the equation they give 2. The values are of the relaxed structure.", "One of the face's Al has moved by 1.9 Å under the layer, and the values include that change of the face."]}}, {"molecules_per_nm²": 2.56, "area_per_molecule_Å²": 39.1, "molecules_in_the_cell": 1, "k_points": "2×4", "energy_of_the_equation_per_molecule_eV": {"rev-vdW-DF2": -5.14, "r²SCAN+rVV10": -5.42, "optB88-vdW": -5.65, "BEEF-vdW": -4.72}, "energy_per_area_in_rev-vdW-DF2_eV_per_nm²": -13.1, "change_of_work_function_eV": {"rev-vdW-DF2": -0.78, "r²SCAN+rVV10": -0.71, "optB88-vdW": -0.77, "BEEF-vdW": -0.69}, "tilt_of_each_tail_degrees": [64], "thickness_Å": 10.5, "gauche_bonds_within_the_cell's_tails": 0, "each_molecule's_bonds_to_the_face_Å": ["O–Al 1.79, O–Al 1.81, O–Al 1.86"], "packings_relaxed_with_the_potential": 240, "notes_on_the_results": {"doubts": ["Protons moved as it relaxed. In each cell the molecules have given 2 to the face, where by the equation they give 1. The values are of the relaxed structure.", "One of the face's Al has moved by 2.0 Å under the layer, and the values include that change of the face."]}}], "between_the_densities": {"molecules_per_nm²_with_the_lowest_energy_per_molecule": {"rev-vdW-DF2": 2.56, "r²SCAN+rVV10": 2.56, "optB88-vdW": 2.56, "BEEF-vdW": 2.56}, "one_density_is_within_0.05_eV_of_the_lowest_in_every_method": true, "energy_of_each_added_molecule_eV": {"from 2.56 to 3.41 per nm²": {"rev-vdW-DF2": -2.4, "r²SCAN+rVV10": -2.4, "optB88-vdW": -3.0, "BEEF-vdW": -2.1}, "from 3.41 to 5.11 per nm²": {"rev-vdW-DF2": -3.9, "r²SCAN+rVV10": -4.6, "optB88-vdW": -4.6, "BEEF-vdW": -2.1}}, "note": "An added molecule's energy is a small difference between two layers, which magnifies their errors several times."}, "structure_of_one_layer": {"molecules_per_nm²": 5.11, "cell_Å": [[4.491, -1.556, 0.0], [-0.898, 4.668, 0.0], [0.0, 0.0, 42.0]], "atoms_Å": ["Al 0.00 0.00 1.00 held", "O 2.92 -0.97 1.14 held", "O 3.87 1.45 1.14 held", "O 1.30 1.07 1.14 held", "Al 0.90 2.59 2.00 held", "Al 2.70 0.52 2.30", "O 0.62 4.04 3.30", "O -0.22 1.62 3.29", "O 2.30 2.11 3.31", "Al 0.01 0.00 4.18", "Al 0.90 2.58 4.64", "O -0.61 3.21 5.50", "O 1.08 0.94 5.49", "O 2.20 3.60 5.51", "Al 2.68 0.54 6.39", "Al -0.07 -0.08 6.79", "O 2.43 1.91 7.62", "O 1.56 -0.35 7.69", "O 4.21 -0.11 7.79", "Al 1.52 1.19 9.03", "O 4.06 3.22 10.13", "P 4.22 1.73 10.48", "O 3.01 0.87 10.06", "O 5.51 1.18 9.84", "C 4.37 1.52 12.26", "C 5.56 2.23 12.91", "C 5.77 1.75 14.34", "C 6.94 2.41 15.07", "C 7.14 1.87 16.48", "C 8.31 2.50 17.23", "C 8.49 1.93 18.64", "C 9.65 2.55 19.41", "C 9.83 1.97 20.81", "C 10.99 2.60 21.57", "C 11.18 1.99 22.95", "O 12.29 2.68 23.59", "H 3.65 -0.16 8.61", "H 4.45 0.43 12.40", "H 3.42 1.83 12.73", "H 5.40 3.32 12.88", "H 6.46 2.04 12.30", "H 4.85 1.92 14.93", "H 5.93 0.66 14.34", "H 6.79 3.50 15.10", "H 7.87 2.25 14.48", "H 6.21 2.01 17.06", "H 7.29 0.77 16.43", "H 9.24 2.35 16.65", "H 8.15 3.59 17.30", "H 7.56 2.06 19.22", "H 8.64 0.83 18.57", "H 10.59 2.42 18.83", "H 9.50 3.64 19.48", "H 8.90 2.10 21.38", "H 9.99 0.87 20.73", "H 10.82 3.68 21.68", "H 11.93 2.48 21.00", "H 11.40 0.91 22.87", "H 10.26 2.11 23.55", "H 12.56 2.16 24.36", "H 1.75 -1.27 7.98"]}, "run_times": ["rev-vdW-DF2 relaxation of a molecule in VASP, with the learned potential PET-MAD-S choosing the steps, 4 runs (41 atoms): 391 to 635 s each on 32 vCPUs (AMD EPYC).", "single points of a molecule in VASP, in rev-vdW-DF2, optB88-vdW, BEEF-vdW (41 atoms): 490 s on 32 vCPUs (AMD EPYC).", "single points of a molecule in VASP, in r²SCAN+rVV10 (41 atoms): 431 s on 32 vCPUs (AMD EPYC).", "search over packings with the learned potential PET-MAD-S and D3, 54 runs (33 to 81 atoms): 109 to 793 s each on 16 vCPUs (AMD EPYC, Intel Xeon).", "rev-vdW-DF2 relaxation in VASP, with the learned potential PET-MAD-S choosing the steps, 12 runs (60 to 142 atoms): 586 to 3,857 s each on 32 vCPUs (AMD EPYC, Intel Xeon).", "rev-vdW-DF2 relaxation in VASP, with the learned potential PET-MAD-S choosing the steps, 4 runs (20 to 40 atoms): 443 to 2,024 s each on 16 vCPUs (AMD EPYC).", "single points in VASP, in rev-vdW-DF2, optB88-vdW, BEEF-vdW, 4 runs (60 to 142 atoms): 416 to 1,724 s each on 32 vCPUs (AMD EPYC, Intel Xeon).", "single points in VASP, in r²SCAN+rVV10, 6 runs (20 to 142 atoms): 375 to 1,886 s each on 32 vCPUs (AMD EPYC).", "single points in VASP, in rev-vdW-DF2, with spin, 3 runs (61 to 142 atoms): 479 to 809 s each on 32 vCPUs (AMD EPYC).", "single points in VASP, in rev-vdW-DF2, optB88-vdW, BEEF-vdW, 2 runs (20 to 40 atoms): 427 to 728 s each on 16 vCPUs (AMD EPYC).", "search over packings with the learned potential PET-MAD-S and D3, 27 runs (86 to 142 atoms): 669 to 4,225 s each on 32 vCPUs (AMD EPYC, Intel Xeon)."]}